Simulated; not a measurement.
{"subject": "Diffusion of O as an interstitial along the coincidence interface of RuAl(110) with Si-terminated 3C-SiC(111)", "series": ["Interstitials diffusing along the coincidence interface of RuAl(110) with Si-terminated 3C-SiC(111), in which the moving element changes", "Diffusion of O as an interstitial along interfaces of RuAl (CsCl type), in which the liner or cap changes"], "method": "Plane-wave PAW r²SCAN, at a cutoff of 540 eV, with no spin–orbit coupling, zero-point energy, tunnelling or entropy. The periodic cell has 316 sites and one defect, 12.3 Å from its images. Its size is fixed, as are the atoms at its second interface, 12.6 Å away through the RuAl and 10.4 Å on the other side. The perfect crystal's cell has 128 sites, and meshes that are about as dense. A learned potential proposed the defect's forms and the hops between them, some of several atoms at once, from 4.5 Å into the RuAl, where heights are negative, to 1.0 Å beyond the interface. The guest wasn't tried on the sites of the SiC or inside that, where it may lie lower. An optimiser of ours then relaxed on r²SCAN's forces the forms that might be lowest, and the forms and saddles of the lowest routes, aiming at 0.03 eV/Å, on 3 k-points and with a Gaussian smearing of 0.25 eV. Those runs had no spin. Hops in which atoms pass from site to site in a ring round the cell, or that take an antisite about half its width from the rest of the defect, were left out. Each relaxed hop was traced from end to end, in steps that move no atom by more than about 1 Å, so a short one may have no points but its ends and its top. No frequencies were calculated. Each energy is a single point on 15 k-points, with a search for lower electronic states, extrapolated from a smearing of 0.15 eV. There the program solves a few k-points and interpolates to the rest, and the search's trials take a coarser mesh. The other methods are such single points on r²SCAN's deciding structures, on 15 k-points, scaled to their own volume of RuAl: PBEsol (510 eV, lengths × 0.9975) and RPBE (510 eV, lengths × 1.0131). Lengths, charges and moments are r²SCAN's. A route is a chain of hops that carries O on without end, at least partly along the named direction, and its migration barrier is its highest point over that defect's lowest form. Each migration barrier counts from the lowest state in its own cell, so where the interface binds the mover it can have a higher one than the crystal and still carry more.", "known_errors": "In random cases without a gap, a second search, twice as hard and on another potential, changed the easiest direction's value by 0.03 eV on average (2% of the mean value), and by over 0.1 eV in 4 of 32, and the other direction's by 0.02 eV on average (1% of the mean value), and by over 0.1 eV in 3 of 32. In tests, mostly of metals' grain boundaries, a new search in a cell of about twice the area changed the easiest direction's value by 0.15 eV on average (8% of the mean value), and by over 0.1 eV in 7 of 12, and the other direction's by 0.13 eV on average (6% of the mean value), and by over 0.1 eV in 3 of 11. One ordered boundary or interface at 0 K isn't a real one, which is more disordered and has many routes.", "lab_check": "This sort missed its lab check, of activation energies along wires' interfaces. Differences between liners or caps were off by 0.39 eV, or 128% of their measured size. Real liners and caps are often amorphous, and ours are crystals.", "clean_interface": {"method": "r²SCAN", "surface_cells_of_wire_and_partner": [13, 20], "angle_between_their_shortest_lattice_vectors_deg": 16.1, "wire_strain_percent": 0, "partner_principal_strains_percent": [0.8, -1.3], "wire_thickness_A": 12.6, "partner_thickness_A": 10.4, "wire_atoms_in_a_full_layer": 26, "wire_atoms_added_at_the_interface": 0, "wires_outer_layers": [{"atoms": 26, "spacing_from_the_partners_first_layer_A": 2.27}], "pairs_across_the_interface": {"Al-C": {"shortest_A": 3.01}, "Al-Si": {"shortest_A": 2.57, "within_2.78_A": {"pairs_per_nm2": 5.5, "mean_A": 2.66}}, "Ru-C": {"shortest_A": 2.39, "within_2.66_A": {"pairs_per_nm2": 2.4, "mean_A": 2.45}}, "Ru-Si": {"shortest_A": 2.36, "within_3.08_A": {"pairs_per_nm2": 14.7, "mean_A": 2.55}}}, "work_of_separation_J_m2": 3.78, "work_of_parting_one_layer_within_the_wire_J_m2": 4.19, "found_by": "learned potentials' searches over translations and the number of the wire's formula units, with the lowest forms relaxed in r²SCAN. The orientation and termination were chosen, and the interface was kept sharp."}, "in_the_perfect_crystal": [{"defect": "O as an interstitial", "searched": {"PET-MAD": {"starts": 19, "forms": 1, "paths": 5}, "r²SCAN": {"forms": 1, "paths": 1}}, "forms": [{"form": "A", "O": {"neighbours_A": {"Al": [1.81, 1.81], "Ru": [2.15, 2.15, 2.15, 2.16]}, "next_atom_beyond_those_A": 3.37, "Voronoi_volume_A3": 8.4, "Bader_charge_e": -1.45}, "over_the_lowest_form_eV": {"r²SCAN": 0.0}}], "main_hops": [{"hop": 1, "between_forms": ["A", "A"], "atoms_that_move_A": [["O", 2.11]], "O_at_the_top": {"neighbours_A": {"Al": [1.81, 2.12, 2.14], "Ru": [2.0, 2.0]}, "next_atom_beyond_those_A": 2.66, "Voronoi_volume_A3": 9.1, "Bader_charge_e": -1.52, "moment_muB": 0.0}, "top_over_its_two_ends_eV": {"r²SCAN": [1.6, 1.6]}, "top_over_the_lowest_form_eV": {"r²SCAN": 1.6}}], "lowest_route_in_any_direction": {"hops_in_a_repeat": 2, "repeat_A": 2.98, "highest_hop": 1, "migration_barrier_eV": {"r²SCAN": 1.6, "PBEsol": 1.38, "RPBE": 1.26}}}], "at_the_interface": [{"defect": "O as an interstitial", "searched": {"PET-MAD": {"starts": 224, "forms": 53, "paths": 329}, "r²SCAN": {"forms": 9, "paths": 8, "further_tops_looked_at": 11}}, "forms": [{"form": "A", "O": {"height_A": -0.23, "neighbours_A": {"Si": [1.65], "Al": [1.76], "Ru": [2.12, 2.18]}, "next_atom_beyond_those_A": 2.65, "Voronoi_volume_A3": 10.5, "Bader_charge_e": -1.57, "moment_muB": 0.0}, "over_the_lowest_form_eV": {"r²SCAN": 0.0}}, {"form": "B", "O": {"height_A": -0.25, "neighbours_A": {"Si": [1.68], "Al": [1.88, 1.91]}, "next_atom_beyond_those_A": 2.29, "Voronoi_volume_A3": 10.0, "Bader_charge_e": -1.7, "moment_muB": -0.0}, "over_the_lowest_form_eV": {"r²SCAN": 0.13}}, {"form": "C", "O": {"height_A": -0.27, "neighbours_A": {"Si": [1.7], "Al": [1.88], "Ru": [1.99, 2.21]}, "next_atom_beyond_those_A": 2.5, "Voronoi_volume_A3": 10.4, "Bader_charge_e": -1.52, "moment_muB": 0.0}, "over_the_lowest_form_eV": {"r²SCAN": 1.35}}, {"form": "D", "O": {"height_A": -0.25, "neighbours_A": {"Si": [1.7], "Al": [1.84], "Ru": [2.02, 2.17]}, "next_atom_beyond_those_A": 2.58, "Voronoi_volume_A3": 10.1, "Bader_charge_e": -1.54, "moment_muB": -0.0}, "over_the_lowest_form_eV": {"r²SCAN": 1.61}}, {"form": "E", "O": {"height_A": -0.23, "neighbours_A": {"Si": [1.72], "Al": [1.86], "Ru": [2.0, 2.17]}, "next_atom_beyond_those_A": 2.48, "Voronoi_volume_A3": 10.1, "Bader_charge_e": -1.53, "moment_muB": -0.0}, "over_the_lowest_form_eV": {"r²SCAN": 1.66}}, {"form": "F", "O": {"height_A": -0.22, "neighbours_A": {"Si": [1.71], "Al": [1.86], "Ru": [2.03, 2.13]}, "next_atom_beyond_those_A": 2.56, "Voronoi_volume_A3": 10.1, "Bader_charge_e": -1.53, "moment_muB": 0.0}, "over_the_lowest_form_eV": {"r²SCAN": 1.7}}], "main_hops": [{"hop": 1, "between_forms": ["A", "F"], "atoms_that_move_A": [["O", 2.45]], "O_at_the_top": {"height_A": -0.16, "neighbours_A": {"Si": [1.66], "Al": [1.69]}, "next_atom_beyond_those_A": 2.27, "Voronoi_volume_A3": 10.7, "Bader_charge_e": -1.6, "moment_muB": 0.0}, "top_over_its_two_ends_eV": {"r²SCAN": [2.36, 0.67]}, "top_over_the_lowest_form_eV": {"r²SCAN": 2.36}}, {"hop": 2, "between_forms": ["C", "E"], "atoms_that_move_A": [["O", 1.19]], "O_at_the_top": {"height_A": -0.27, "neighbours_A": {"Si": [1.68], "Ru": [1.99, 2.12], "Al": [2.29]}, "next_atom_beyond_those_A": 2.48, "Voronoi_volume_A3": 10.7, "Bader_charge_e": -1.5, "moment_muB": 0.04}, "top_over_its_two_ends_eV": {"r²SCAN": [1.05, 0.73]}, "top_over_the_lowest_form_eV": {"r²SCAN": 2.4}}, {"hop": 3, "between_forms": ["B", "D"], "atoms_that_move_A": [["O", 2.34]], "O_at_the_top": {"height_A": -0.08, "neighbours_A": {"Al": [1.75], "Si": [1.9, 2.05], "Ru": [2.17]}, "next_atom_beyond_those_A": 2.34, "Voronoi_volume_A3": 9.4, "Bader_charge_e": -1.59, "moment_muB": -0.0}, "top_over_its_two_ends_eV": {"r²SCAN": [2.32, 0.84]}, "top_over_the_lowest_form_eV": {"r²SCAN": 2.45}}, {"hop": 4, "between_forms": ["D", "F"], "atoms_that_move_A": [["O", 1.36]], "O_at_the_top": {"height_A": -0.33, "neighbours_A": {"Si": [1.68]}, "next_atom_beyond_those_A": 2.1, "Voronoi_volume_A3": 10.8, "Bader_charge_e": -1.56, "moment_muB": 0.02}, "top_over_its_two_ends_eV": {"r²SCAN": [0.92, 0.83]}, "top_over_the_lowest_form_eV": {"r²SCAN": 2.53}}], "lowest_route_along_[001]": {"hops_in_a_repeat": 8, "repeat_A": {"[001]": 8.95, "[1-10]": 8.44}, "highest_hop": 4, "migration_barrier_eV": {"r²SCAN": 2.53, "PBEsol": 2.4, "RPBE": 2.18}}, "lowest_route_along_[1-10]": {"hops_in_a_repeat": 8, "repeat_A": {"[001]": 8.95, "[1-10]": 8.44}, "highest_hop": 4, "migration_barrier_eV": {"r²SCAN": 2.53, "PBEsol": 2.4, "RPBE": 2.18}}}], "result": {"in the perfect crystal": {"migration_barrier_eV": {"r²SCAN": 1.6, "PBEsol": 1.38, "RPBE": 1.26}}, "along [001]": {"migration_barrier_eV": {"r²SCAN": 2.53, "PBEsol": 2.4, "RPBE": 2.18}}, "along [1-10]": {"migration_barrier_eV": {"r²SCAN": 2.53, "PBEsol": 2.4, "RPBE": 2.18}}, "segregation_energy_eV_negative_if_bound": {"r²SCAN": -2.63, "PBEsol": -2.41, "RPBE": -2.5}, "easiest_top_over_the_lowest_state_in_the_perfect_crystal_eV": {"r²SCAN": -0.1, "PBEsol": -0.02, "RPBE": -0.32}, "easiest_direction_less_the_perfect_crystal_eV": {"r²SCAN": 0.93, "PBEsol": 1.02, "RPBE": 0.92}, "agreement": "The methods agree on the sign. In r²SCAN, PBEsol and RPBE the migration barrier is higher along the interface. They span 0.10 eV, or 10% of the largest.", "with_the_segregation_energy_counted": {"about": "That difference plus the segregation energy is the change in the activation energy of the flux that this defect carries, while it's dilute and in equilibrium with the perfect crystal. A strongly bound one soon fills its sites, and then gains less. Another defect may carry more.", "easiest_direction_less_the_perfect_crystal_eV": {"r²SCAN": -1.69, "PBEsol": -1.4, "RPBE": -1.58}, "agreement": "The methods agree on the sign. In r²SCAN, PBEsol and RPBE that flux has a lower activation energy along the interface. They span 0.29 eV, or 17% of the largest."}, "log10_rates": {"about": "The common logarithm of (kT/h) exp(−E/kT), per second, with that migration barrier as E. The prefactor is assumed, and entropies and correlation are left out, so it may be off by a few powers of ten. It's for a defect that is already there.", "at_100_C": {"easiest direction": {"r²SCAN": -21.3, "PBEsol": -19.5, "RPBE": -16.6, "spread": 4.7}, "perfect crystal": {"r²SCAN": -8.7, "PBEsol": -5.7, "RPBE": -4.1, "spread": 4.6}}, "at_400_C": {"easiest direction": {"r²SCAN": -5.8, "PBEsol": -4.8, "RPBE": -3.2, "spread": 2.6}, "perfect crystal": {"r²SCAN": 1.2, "PBEsol": 2.8, "RPBE": 3.7, "spread": 2.5}}}}, "structures": {"of": "O as an interstitial, at the interface, relaxed in r²SCAN", "cell_A": [[-8.9482, 8.4365, 0.0], [-5.9655, -12.6547, 0.0], [-0.5415, -0.1772, 22.9711]], "interface_at_z_A": 11.49, "symbols": "Ru Al Ru Al Ru Al Ru Al Ru Al Ru Al Ru Al Ru Al Ru Al Ru Al Ru Al Ru Al Ru Al Si Si Si Si Si Si Si Si Si Si Si Si Si Si Si Si Si Si Si Si C C C C C C C C C C C C C C C C C C C C Ru Al Ru Al Ru Al Ru Al Ru Al Ru Al Ru Al Ru Al Ru Al Ru Al Ru Al Ru Al Ru Al Ru Al Ru Al Ru Al Ru Al Ru Al Ru Al Ru Al Ru Al Ru Al Ru Al Ru Al Ru Al Ru Al Ru Al Ru Al Ru Al Ru Al Ru Al Ru Al Ru Al Ru Al Ru Al Ru Al Ru Al Ru Al Ru Al Ru Al Ru Al Ru Al Ru Al Ru Al Ru Al Ru Al Ru Al Ru Al Ru Al Ru Al Ru Al Ru Al Al Al Al Al Al Al Al Al Al Al Al Al Al Ru Ru Ru Ru Ru Ru Ru Ru Ru Ru Ru Ru Ru Si Si Si Si Si Si Si Si Si Si Si Si Si Si Si Si Si Si Si Si C C C C C C C C C C C C C C C C C C C C Si Si Si Si Si Si Si Si Si Si Si Si Si Si Si Si Si Si Si Si C C C C C C C C C C C C C C C C C C C C Si Si Si Si Si Si Si Si Si Si Si Si Si Si Si Si Si Si Si Si C C C C C C C C C C C C C C C C C C C C O", "lowest_form_A": [[2.56, -0.13, 22.76], [4.0, 2.0, 22.81], [2.34, 4.07, 22.87], [3.91, 6.07, 22.73], [5.43, -4.34, 22.7], [6.94, -2.29, 22.86], [5.54, -0.12, 22.68], [7.03, 1.98, 22.83], [5.48, 4.14, 22.74], [7.07, 6.16, 22.79], [5.53, 8.17, 22.89], [6.97, 10.38, 22.79], [8.44, -4.4, 22.74], [9.92, -2.25, 22.89], [8.53, -0.26, 22.64], [9.95, 1.86, 22.8], [8.54, 4.11, 22.5], [10.06, 6.24, 22.85], [8.48, 8.36, 22.82], [3.98, -2.22, 22.8], [11.59, -0.19, 22.7], [12.89, 1.96, 22.82], [11.43, 4.07, 22.62], [7.03, -6.48, 22.89], [-0.46, -0.21, 22.61], [0.99, 1.92, 22.87], [4.41, 6.72, 20.15], [10.4, -2.6, 20.2], [5.14, 9.6, 20.2], [11.1, 0.33, 20.18], [8.13, -0.46, 20.19], [-0.07, -0.06, 20.18], [11.87, 3.26, 20.25], [8.86, 2.47, 20.21], [5.89, 1.64, 20.21], [9.65, -5.54, 20.23], [6.62, -6.36, 20.2], [9.64, 5.47, 20.21], [6.62, 4.6, 20.21], [3.66, 3.75, 20.2], [7.4, -3.44, 20.25], [4.38, -4.24, 20.2], [7.38, 7.55, 20.23], [5.14, -1.35, 20.23], [2.13, -2.16, 20.19], [2.94, 0.76, 20.23], [11.64, -1.34, 20.79], [8.68, -2.14, 20.94], [12.36, 1.54, 20.82], [9.38, 0.8, 20.83], [6.4, -0.06, 20.77], [13.06, 4.59, 20.89], [10.1, 3.76, 20.86], [7.15, 2.91, 20.88], [4.17, 2.05, 20.76], [7.91, -5.15, 20.81], [10.87, 6.75, 20.86], [7.9, 5.81, 20.84], [4.9, 5.03, 20.8], [1.95, 4.15, 20.78], [5.67, -3.04, 20.84], [8.62, 8.82, 20.77], [5.66, 7.93, 20.79], [3.4, -0.95, 20.83], [6.34, 10.91, 20.83], [1.18, 1.15, 20.88], [3.04, 2.15, 1.89], [4.58, 4.23, 1.9], [3.04, 6.32, 1.9], [4.45, 8.47, 1.95], [6.01, -2.06, 1.89], [7.54, 0.03, 1.83], [6.04, 2.13, 1.86], [7.54, 4.24, 1.86], [6.01, 6.39, 1.82], [7.56, 8.46, 1.98], [6.02, 10.54, 1.83], [1.55, 0.01, 1.9], [8.99, -2.09, 1.93], [10.52, 0.01, 1.83], [9.03, 2.13, 1.83], [10.49, 4.23, 1.85], [9.03, 6.34, 1.85], [4.59, -4.2, 1.9], [3.05, -2.09, 1.89], [4.51, 0.04, 1.91], [11.98, 2.15, 1.86], [13.51, 4.22, 1.88], [12.02, 6.31, 1.9], [7.49, -4.2, 1.86], [9.0, -6.33, 1.91], [10.43, -4.21, 1.98], [3.04, 4.24, 4.01], [4.53, 6.34, 4.0], [11.95, 0.01, 3.99], [13.47, 2.12, 3.99], [6.03, 0.02, 3.96], [7.52, 2.13, 3.98], [6.03, 4.24, 3.97], [7.49, 6.35, 3.96], [6.0, 8.45, 3.99], [7.5, 10.55, 3.99], [0.06, -0.0, 3.99], [1.54, 2.12, 4.03], [9.01, 0.02, 3.95], [10.5, 2.13, 4.0], [9.0, 4.23, 3.96], [10.5, 6.33, 4.0], [9.02, 8.44, 3.99], [4.54, -2.1, 4.0], [3.02, 0.01, 3.99], [4.52, 2.13, 3.99], [11.99, 4.22, 3.98], [7.53, -6.33, 4.03], [6.04, -4.22, 3.99], [7.5, -2.09, 4.01], [8.98, -4.22, 4.02], [10.49, -2.1, 4.03], [3.03, 6.35, 6.14], [4.5, 8.44, 6.09], [11.99, 2.11, 6.14], [13.48, 4.21, 6.11], [6.0, 2.12, 6.08], [7.5, 4.22, 6.07], [6.0, 6.35, 6.11], [7.5, 8.44, 6.05], [6.0, 10.54, 6.12], [1.52, 0.01, 6.1], [9.0, -6.32, 6.16], [10.48, -4.21, 6.11], [9.01, 2.11, 6.09], [10.49, 4.21, 6.06], [8.98, 6.33, 6.07], [4.53, -4.22, 6.07], [3.02, -2.09, 6.08], [4.53, 0.01, 6.04], [3.03, 2.13, 6.13], [4.52, 4.23, 6.09], [11.99, 6.31, 6.11], [7.51, -4.23, 6.11], [6.03, -2.1, 6.1], [7.51, 0.02, 6.05], [8.99, -2.11, 6.14], [10.48, 0.0, 6.1], [11.99, 0.01, 8.25], [13.48, 2.11, 8.32], [11.96, 4.17, 8.23], [7.48, -6.35, 8.25], [6.0, 4.23, 8.18], [7.51, 6.33, 8.16], [6.01, 8.46, 8.21], [7.51, 10.62, 8.22], [0.03, -0.02, 8.24], [1.55, 2.12, 8.28], [8.98, -4.19, 8.25], [10.47, -2.1, 8.28], [9.03, 4.2, 8.15], [10.45, 6.33, 8.11], [8.96, 8.46, 8.15], [4.54, -2.11, 8.14], [3.05, 0.02, 8.16], [4.5, 2.15, 8.22], [3.0, 4.27, 8.22], [4.52, 6.33, 8.28], [6.0, -4.23, 8.17], [7.47, -2.13, 8.28], [6.0, -0.0, 8.12], [7.5, 2.11, 8.13], [8.96, -0.05, 8.19], [10.49, 2.06, 8.23], [13.39, 4.25, 10.25], [7.44, -4.31, 10.2], [7.5, 8.75, 10.1], [1.65, 0.08, 10.18], [10.45, -4.25, 10.28], [10.41, -0.03, 10.15], [4.46, -4.25, 10.11], [4.59, 0.12, 10.18], [4.46, 4.22, 10.21], [4.6, 8.39, 10.19], [7.37, -0.02, 10.18], [7.6, 4.14, 10.17], [10.44, 4.05, 10.28], [12.02, 1.9, 10.85], [11.86, 6.28, 10.34], [6.05, 6.15, 10.41], [6.07, 10.78, 10.77], [8.99, -6.36, 10.38], [8.82, -2.09, 10.82], [9.08, 6.22, 10.3], [3.12, -2.06, 10.36], [3.07, 2.13, 10.45], [2.93, 6.37, 10.59], [5.84, -2.11, 10.37], [6.04, 2.13, 10.27], [8.93, 2.05, 10.27], [9.56, -5.55, 12.59], [6.64, -6.31, 12.59], [10.43, -2.6, 12.59], [7.34, -3.35, 12.66], [4.39, -4.21, 12.7], [11.07, 0.44, 12.65], [8.14, -0.4, 12.67], [5.18, -1.27, 12.59], [2.2, -2.13, 12.57], [11.81, 3.45, 12.69], [8.86, 2.57, 12.58], [5.89, 1.69, 12.62], [2.93, 0.93, 12.62], [-0.08, 0.04, 12.62], [9.58, 5.55, 12.61], [6.58, 4.7, 12.65], [3.6, 3.64, 12.64], [7.4, 7.56, 12.9], [4.51, 6.61, 12.51], [5.12, 9.66, 12.65], [7.85, -5.05, 13.28], [10.86, 6.76, 13.32], [8.65, -2.12, 13.2], [5.64, -2.96, 13.32], [8.63, 8.86, 13.34], [9.37, 0.86, 13.29], [6.41, -0.01, 13.29], [3.42, -0.83, 13.22], [6.4, 10.95, 13.17], [10.09, 3.84, 13.29], [7.14, 2.98, 13.27], [4.2, 2.06, 13.4], [1.18, 1.24, 13.32], [13.1, 4.65, 13.29], [7.86, 5.88, 13.4], [4.84, 4.96, 13.3], [1.88, 4.15, 13.27], [5.63, 7.98, 13.28], [11.65, -1.28, 13.14], [12.34, 1.7, 13.21], [1.9, 4.16, 15.16], [7.86, -5.07, 15.17], [11.62, -1.32, 15.1], [8.64, -2.14, 15.15], [5.64, -2.97, 15.2], [12.33, 1.68, 15.16], [9.36, 0.83, 15.17], [6.39, -0.02, 15.17], [3.41, -0.86, 15.14], [13.1, 4.63, 15.17], [10.1, 3.81, 15.18], [7.13, 2.95, 15.17], [4.16, 2.07, 15.23], [1.16, 1.24, 15.18], [10.87, 6.74, 15.2], [7.87, 5.87, 15.24], [4.88, 5.0, 15.18], [8.63, 8.84, 15.22], [5.62, 7.97, 15.17], [6.38, 10.93, 15.13], [9.12, -3.83, 15.79], [6.15, -4.66, 15.83], [9.89, -0.88, 15.74], [6.91, -1.72, 15.79], [3.91, -2.54, 15.81], [10.61, 2.1, 15.78], [7.64, 1.25, 15.8], [4.66, 0.37, 15.82], [1.66, -0.47, 15.77], [11.37, 5.04, 15.82], [8.38, 4.18, 15.84], [5.41, 3.34, 15.83], [2.41, 2.49, 15.82], [8.37, -6.77, 15.8], [9.13, 7.14, 15.83], [6.12, 6.28, 15.8], [3.14, 5.44, 15.77], [6.87, 9.24, 15.78], [3.88, 8.41, 15.75], [13.59, 2.92, 15.76], [3.15, 5.43, 17.66], [9.13, -3.84, 17.7], [3.89, 8.39, 17.66], [9.88, -0.89, 17.65], [6.9, -1.73, 17.69], [13.59, 2.9, 17.68], [10.61, 2.07, 17.68], [7.64, 1.23, 17.68], [4.65, 0.37, 17.71], [8.37, -6.78, 17.68], [11.36, 5.03, 17.7], [8.38, 4.19, 17.72], [5.4, 3.34, 17.7], [2.42, 2.48, 17.7], [6.14, -4.66, 17.72], [9.13, 7.14, 17.7], [6.14, 6.28, 17.69], [3.9, -2.56, 17.69], [6.87, 9.23, 17.68], [1.66, -0.47, 17.67], [10.37, -2.58, 18.3], [7.41, -3.41, 18.34], [11.11, 0.38, 18.27], [8.15, -0.47, 18.29], [5.16, -1.32, 18.33], [11.86, 3.32, 18.33], [8.88, 2.49, 18.32], [5.91, 1.64, 18.32], [2.9, 0.78, 18.31], [6.64, -6.37, 18.32], [9.64, 5.45, 18.33], [6.64, 4.59, 18.32], [3.67, 3.75, 18.29], [9.63, -5.54, 18.32], [4.41, -4.25, 18.31], [7.39, 7.53, 18.31], [4.39, 6.7, 18.27], [2.14, -2.16, 18.3], [5.14, 9.64, 18.29], [-0.09, -0.04, 18.29], [7.53, 7.41, 11.26]], "top_of_the_easiest_route_A": [[2.56, -0.13, 22.76], [4.0, 2.0, 22.81], [2.34, 4.07, 22.87], [3.91, 6.07, 22.73], [5.43, -4.34, 22.7], [6.94, -2.29, 22.86], [5.54, -0.12, 22.68], [7.03, 1.98, 22.83], [5.48, 4.14, 22.74], [7.07, 6.16, 22.79], [5.53, 8.17, 22.89], [6.97, 10.38, 22.79], [8.44, -4.4, 22.74], [9.92, -2.25, 22.89], [8.53, -0.26, 22.64], [9.95, 1.86, 22.8], [8.54, 4.11, 22.5], [10.06, 6.24, 22.85], [8.48, 8.36, 22.82], [3.98, -2.22, 22.8], [11.59, -0.19, 22.7], [12.89, 1.96, 22.82], [11.43, 4.07, 22.62], [7.03, -6.48, 22.89], [-0.46, -0.21, 22.61], [0.99, 1.92, 22.87], [4.41, 6.72, 20.15], [10.4, -2.6, 20.2], [5.14, 9.6, 20.2], [11.1, 0.33, 20.18], [8.13, -0.46, 20.19], [-0.07, -0.06, 20.18], [11.87, 3.26, 20.25], [8.86, 2.47, 20.21], [5.89, 1.64, 20.21], [9.65, -5.54, 20.23], [6.62, -6.36, 20.2], [9.64, 5.47, 20.21], [6.62, 4.6, 20.21], [3.66, 3.75, 20.2], [7.4, -3.44, 20.25], [4.38, -4.24, 20.2], [7.38, 7.55, 20.23], [5.14, -1.35, 20.23], [2.13, -2.16, 20.19], [2.94, 0.76, 20.23], [11.64, -1.34, 20.79], [8.68, -2.14, 20.94], [12.36, 1.54, 20.82], [9.38, 0.8, 20.83], [6.4, -0.06, 20.77], [13.06, 4.59, 20.89], [10.1, 3.76, 20.86], [7.15, 2.91, 20.88], [4.17, 2.05, 20.76], [7.91, -5.15, 20.81], [10.87, 6.75, 20.86], [7.9, 5.81, 20.84], [4.9, 5.03, 20.8], [1.95, 4.15, 20.78], [5.67, -3.04, 20.84], [8.62, 8.82, 20.77], [5.66, 7.93, 20.79], [3.4, -0.95, 20.83], [6.34, 10.91, 20.83], [1.18, 1.15, 20.88], [3.06, 2.15, 1.88], [4.6, 4.23, 1.9], [3.06, 6.31, 1.9], [4.48, 8.46, 1.94], [6.03, -2.06, 1.88], [7.56, 0.02, 1.82], [6.06, 2.12, 1.85], [7.55, 4.24, 1.85], [6.03, 6.38, 1.82], [7.58, 8.45, 1.98], [6.04, 10.53, 1.83], [1.57, 0.0, 1.89], [9.01, -2.1, 1.92], [10.54, 0.0, 1.83], [9.04, 2.12, 1.83], [10.5, 4.23, 1.84], [9.05, 6.33, 1.85], [4.6, -4.2, 1.9], [3.07, -2.1, 1.88], [4.53, 0.04, 1.9], [11.99, 2.14, 1.86], [13.53, 4.21, 1.88], [12.03, 6.3, 1.9], [7.51, -4.2, 1.86], [9.02, -6.34, 1.9], [10.45, -4.22, 1.98], [3.08, 4.22, 4.0], [4.57, 6.33, 4.0], [12.0, -0.0, 3.99], [13.51, 2.1, 3.98], [6.07, 0.01, 3.96], [7.56, 2.12, 3.98], [6.06, 4.23, 3.97], [7.53, 6.33, 3.97], [6.04, 8.43, 3.99], [7.54, 10.53, 3.97], [0.1, -0.01, 3.98], [1.59, 2.11, 4.01], [9.05, 0.01, 3.95], [10.53, 2.12, 3.98], [9.04, 4.22, 3.95], [10.54, 6.32, 4.0], [9.06, 8.42, 4.0], [4.57, -2.11, 3.98], [3.07, -0.0, 3.98], [4.56, 2.12, 3.98], [12.02, 4.21, 3.97], [7.56, -6.35, 4.02], [6.08, -4.23, 3.98], [7.55, -2.1, 3.98], [9.02, -4.23, 4.01], [10.54, -2.12, 4.02], [3.1, 6.32, 6.14], [4.57, 8.43, 6.1], [12.04, 2.09, 6.12], [13.52, 4.2, 6.08], [6.05, 2.1, 6.08], [7.55, 4.2, 6.06], [6.05, 6.33, 6.13], [7.56, 8.42, 6.09], [6.06, 10.52, 6.1], [1.61, -0.02, 6.09], [9.08, -6.36, 6.12], [10.56, -4.23, 6.1], [9.07, 2.1, 6.08], [10.54, 4.2, 6.05], [9.03, 6.31, 6.08], [4.59, -4.24, 6.07], [3.08, -2.13, 6.06], [4.58, -0.02, 6.06], [3.09, 2.1, 6.14], [4.58, 4.21, 6.09], [12.04, 6.3, 6.1], [7.58, -4.26, 6.09], [6.11, -2.13, 6.05], [7.56, -0.0, 6.04], [9.06, -2.13, 6.11], [10.54, -0.02, 6.08], [12.04, -0.04, 8.21], [13.49, 2.08, 8.26], [12.02, 4.16, 8.2], [7.63, -6.39, 8.19], [6.08, 4.22, 8.19], [7.57, 6.32, 8.22], [6.08, 8.45, 8.22], [7.59, 10.52, 8.18], [0.12, -0.07, 8.17], [1.65, 2.07, 8.26], [9.09, -4.25, 8.2], [10.53, -2.14, 8.28], [9.08, 4.17, 8.14], [10.5, 6.29, 8.12], [9.07, 8.45, 8.2], [4.67, -2.17, 8.02], [3.14, -0.08, 8.21], [4.57, 2.11, 8.24], [3.1, 4.24, 8.23], [4.61, 6.32, 8.32], [6.12, -4.29, 8.15], [7.59, -2.16, 8.2], [6.07, -0.04, 8.15], [7.55, 2.08, 8.1], [9.05, -0.04, 8.14], [10.57, 2.05, 8.23], [13.51, 4.19, 10.2], [7.61, -4.42, 10.21], [7.6, 8.46, 10.18], [1.67, -0.05, 10.14], [10.53, -4.28, 10.26], [10.47, -0.03, 10.13], [4.68, -4.44, 10.15], [4.69, 0.16, 10.23], [4.58, 4.24, 10.23], [4.63, 8.37, 10.21], [7.53, -0.04, 10.14], [7.66, 4.24, 10.18], [10.49, 4.09, 10.27], [11.95, 1.96, 10.73], [12.06, 6.2, 10.23], [6.19, 6.27, 10.51], [5.83, 10.55, 10.44], [9.11, -6.42, 10.37], [9.05, -2.13, 10.51], [9.15, 6.26, 10.32], [3.84, -2.16, 10.29], [3.12, 2.08, 10.46], [3.05, 6.37, 10.57], [6.24, -2.27, 10.41], [6.15, 2.13, 10.3], [8.94, 2.08, 10.24], [9.5, -5.52, 12.59], [6.54, -6.29, 12.58], [10.3, -2.55, 12.58], [7.26, -3.29, 12.62], [4.31, -4.2, 12.72], [11.04, 0.48, 12.63], [8.09, -0.43, 12.66], [5.05, -1.31, 12.62], [2.08, -2.11, 12.83], [11.76, 3.43, 12.68], [8.81, 2.57, 12.57], [5.82, 1.69, 12.62], [2.85, 0.93, 12.64], [-0.14, 0.02, 12.68], [9.53, 5.55, 12.62], [6.55, 4.73, 12.64], [3.56, 3.68, 12.64], [7.27, 7.5, 12.64], [4.47, 6.66, 12.53], [5.14, 9.73, 12.62], [7.78, -5.02, 13.25], [10.79, 6.77, 13.33], [8.57, -2.12, 13.29], [5.55, -2.96, 13.36], [8.53, 8.83, 13.3], [9.32, 0.86, 13.27], [6.33, -0.02, 13.26], [3.33, -0.83, 13.29], [6.33, 10.99, 13.37], [10.04, 3.84, 13.28], [7.08, 2.98, 13.24], [4.13, 2.07, 13.4], [1.11, 1.26, 13.33], [13.03, 4.66, 13.28], [7.83, 5.89, 13.38], [4.81, 4.99, 13.3], [1.83, 4.19, 13.25], [5.57, 8.02, 13.29], [11.58, -1.27, 13.12], [12.32, 1.71, 13.21], [1.86, 4.19, 15.15], [7.82, -5.06, 15.15], [11.58, -1.3, 15.1], [8.59, -2.14, 15.18], [5.59, -2.97, 15.22], [12.3, 1.68, 15.16], [9.33, 0.83, 15.16], [6.34, -0.02, 15.17], [3.36, -0.84, 15.19], [13.05, 4.64, 15.18], [10.06, 3.81, 15.17], [7.09, 2.95, 15.15], [4.12, 2.08, 15.23], [1.12, 1.25, 15.2], [10.82, 6.75, 15.2], [7.84, 5.89, 15.22], [4.85, 5.02, 15.18], [8.57, 8.82, 15.2], [5.59, 8.0, 15.16], [6.33, 10.96, 15.23], [9.09, -3.83, 15.8], [6.1, -4.66, 15.84], [9.85, -0.87, 15.75], [6.86, -1.71, 15.81], [3.85, -2.55, 15.81], [10.58, 2.1, 15.78], [7.6, 1.25, 15.78], [4.62, 0.38, 15.83], [1.62, -0.44, 15.83], [11.32, 5.04, 15.82], [8.34, 4.19, 15.82], [5.37, 3.35, 15.82], [2.37, 2.51, 15.81], [8.33, -6.75, 15.8], [9.08, 7.15, 15.84], [6.09, 6.3, 15.8], [3.11, 5.46, 15.76], [6.83, 9.25, 15.82], [3.85, 8.41, 15.75], [13.54, 2.94, 15.81], [3.13, 5.44, 17.66], [9.11, -3.84, 17.7], [3.87, 8.4, 17.66], [9.86, -0.89, 17.65], [6.87, -1.72, 17.7], [13.56, 2.91, 17.7], [10.59, 2.08, 17.68], [7.61, 1.24, 17.68], [4.63, 0.38, 17.72], [8.35, -6.77, 17.69], [11.33, 5.03, 17.7], [8.35, 4.19, 17.7], [5.38, 3.34, 17.69], [2.39, 2.5, 17.7], [6.12, -4.66, 17.72], [9.1, 7.15, 17.7], [6.11, 6.29, 17.68], [3.86, -2.56, 17.7], [6.85, 9.23, 17.7], [1.64, -0.45, 17.7], [10.35, -2.57, 18.3], [7.39, -3.4, 18.35], [11.09, 0.38, 18.28], [8.13, -0.46, 18.29], [5.13, -1.32, 18.33], [11.83, 3.33, 18.35], [8.86, 2.49, 18.32], [5.9, 1.65, 18.32], [2.89, 0.79, 18.33], [6.62, -6.37, 18.33], [9.61, 5.46, 18.33], [6.62, 4.6, 18.32], [3.65, 3.76, 18.29], [9.61, -5.54, 18.33], [4.38, -4.25, 18.31], [7.37, 7.53, 18.32], [4.38, 6.7, 18.27], [2.12, -2.15, 18.31], [5.12, 9.65, 18.3], [-0.11, -0.03, 18.3], [1.92, -2.18, 11.15]]}, "run_times": ["search for forms and paths on the learned potential PET-MAD (317 atoms): 6,401 s on 16 vCPUs (Intel Xeon).", "r²SCAN relaxations of forms, paths and saddles in the DFT code, 27 runs (317 atoms): 152 to 2,632 s each on 16 vCPUs (AMD EPYC, AMD EPYC 9755, Intel Xeon, Intel Xeon 6975P-C).", "search for forms and paths on the learned potential PET-MAD, 10 runs (129 to 317 atoms): 5 to 7,223 s each on 8 vCPUs (AMD EPYC, Intel Xeon).", "r²SCAN single point, with a search for lower electronic states, in the DFT code, 10 runs (317 atoms): 125 to 213 s each on one H100.", "PBEsol stresses of the perfect crystal, for its lattice, in the DFT code (2 atoms): 5 s on 16 vCPUs (AMD EPYC).", "PBEsol single point, with a search for lower electronic states, in the DFT code, 4 runs (129 to 317 atoms): 25 to 43 s each on one H100.", "RPBE stresses of the perfect crystal, for its lattice, in the DFT code (2 atoms): 5 s on 16 vCPUs (AMD EPYC).", "RPBE single point, with a search for lower electronic states, in the DFT code, 4 runs (129 to 317 atoms): 23 to 63 s each on one H100.", "r²SCAN single point, with a search for lower electronic states, in the DFT code (316 atoms): 1,172 s on 32 vCPUs (AMD EPYC).", "PBEsol single point, with a search for lower electronic states, in the DFT code (316 atoms): 660 s on 32 vCPUs (AMD EPYC).", "RPBE single point, with a search for lower electronic states, in the DFT code (316 atoms): 427 s on 32 vCPUs (AMD EPYC).", "r²SCAN relaxations of forms, paths and saddles in the DFT code, 2 runs (129 atoms): 318 to 940 s each on 8 vCPUs (AMD EPYC 9755, Intel Xeon).", "r²SCAN single point, with a search for lower electronic states, in the DFT code, 3 runs (128 to 129 atoms): 397 to 878 s each on 16 vCPUs (AMD EPYC, AMD EPYC 9755, Intel Xeon 6975P-C).", "PBEsol single point, with a search for lower electronic states, in the DFT code (128 atoms): 121 s on 16 vCPUs (AMD EPYC).", "RPBE single point, with a search for lower electronic states, in the DFT code (128 atoms): 146 s on 16 vCPUs (AMD EPYC)."]}